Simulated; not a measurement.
{"material": "Fm-3m LiBr(110) on Pbcm PbO(100)", "family": "junctions of semiconductors and insulators", "design": {"substrate": "PbO", "film": "LiBr", "fit": 1}, "method": "One abrupt interface between two stoichiometric slabs in vacuum, at 0 K, with the film strained to the substrate. Indices are on the axes of each space group's standard setting. Each crystal was relaxed beforehand in r²SCAN+rVV10 in VASP. The learned potential PET-MAD ranked its faces and endings, and with D3 chose the arrangement, and but for magnetic metals and some other magnets set the film's thinning and inner displacements and each slab's far face, which DFT holds as they are. r²SCAN+rVV10 in our DFT code (PAW, 480 eV, dipole correction) relaxed up to 6 Å on each side of the interface, and the same atoms of each slab alone, for up to three pairs of endings. The values are those of the pair with the highest work of separation less the cost of its two cuts, which is the potential's less what the bare slabs gain in DFT. Band edges are those of the unstrained bulk crystals in HSE06, plus any spin–orbit shift from r²SCAN in VASP, lined up by the atoms' potentials in each slab's middle, and followed to the interface along any field there.", "check_against_measurements": {"summary": "The valence offsets were compared with published measurements on 103 pairs, whatever face was measured, and the conduction offsets on 40, many of them derived from measured gaps. They were 0.91 and 0.93 eV off (root mean square). Half of the valence offsets were within 0.38 eV, but 19 missed by over 1 eV, and the worst by 3.9 eV. Sorted afterwards, those with a face that is said to be made neutral by a partly filled plane, or with a warning of a field, did no better than predicting no change, and those with a gap of over 6 eV were about 1.2 eV off. The work and the dipole are unchecked. About a fifth of the library was added after this comparison: most of its magnets, ordered alloys and semimetals, every crystal of over 24 atoms, and those with Pr, Nd or a noble gas.", "properties": {"valence offset": {"bar": "missed, with a mean error in a change of 0.92 eV, against a bar of 0.35 and 1.76 for predicting no change", "least_change_taken_as_resolved": "0.95 eV"}, "conduction offset": {"bar": "missed, with a mean error in a change of 0.70 eV, against a bar of 0.35 and 1.42 for predicting no change", "least_change_taken_as_resolved": "0.95 eV"}}}, "known_limit": "Our DFT code often warns that a k-mesh, which is shifted off Γ, lacks the crystal's symmetry. For 107 bulk crystals with that warning, the HSE06 gaps were within 0.1 eV of VASP's. Its effect on the slabs is untested.", "warnings": ["Nothing tests how far the two crystals would react in time, or whether this interface could be grown. Other faces, endings or oxygen contents can give very different values."], "substrate": {"formula": "PbO", "space_group": "Pbcm", "lattice_lengths_A": [5.915, 5.502, 4.724], "face": "(100)", "cells_in_the_ending": 1, "outer_planes_before_relaxing": "Pb₂, O₂ at 0.6 Å, O₂ at 2.2 Å, Pb₂ at 2.7 Å", "on_the_relaxed_bare_face": "each element's outermost atom lies at a depth of 0.0 Å for Pb and 0.6 Å for O", "hse06_gap_eV": 2.9, "r2scan_rvv10_gap_without_spin_orbit_coupling_eV": 2.45, "spin_orbit_coupling_included": true, "bare_ionisation_energy_eV": 5.44, "bare_electron_affinity_eV": 2.54}, "film": {"formula": "LiBr", "space_group": "Fm-3m", "lattice_lengths_A": [5.442, 5.442, 5.442], "face": "(110)", "cells_in_the_ending": 1, "outer_planes_before_relaxing": "LiBr, LiBr at 1.9 Å", "on_the_relaxed_bare_face": "each element's outermost atom lies at a depth of 0.0 Å for Br and 0.4 Å for Li", "note": "The lattice lengths are the unstrained crystal's, and the bare levels the strained film's.", "hse06_gap_eV": 6.13, "r2scan_rvv10_gap_without_spin_orbit_coupling_eV": 5.91, "spin_orbit_coupling_included": true, "bare_ionisation_energy_eV": 7.26, "bare_electron_affinity_eV": 1.13}, "fit": "5 cells of LiBr(110) on 4 of PbO(100), with [001] along [010], in 104.0 Å² and 228 atoms; the film is strained by +1.1% and −1.8% in the plane and +0.3% along its normal", "values": {"valence_offset_eV": -1.83, "conduction_offset_eV": 1.4, "work_of_separation_J_per_m2": 0.26, "shortest_distance_across_A": 3.56, "interface_dipole_eV": -0.01, "alignment": "straddling (type I), with the lower conduction edge in PbO and the higher valence edge in PbO"}, "standard_errors": {}, "definitions": {"valence_offset_eV": "The film's valence edge less the substrate's.", "conduction_offset_eV": "The film's conduction edge less the substrate's.", "work_of_separation_J_per_m2": "The energy to part the interface into two relaxed slabs, with the film still strained.", "shortest_distance_across_A": "The shortest distance between an atom of the substrate and one of the film.", "interface_dipole_eV": "How far joining raises the film's levels against the substrate's, from where a common vacuum level puts them."}, "search": ["the learned potential PET-MAD, with D3's dispersion, relaxed 32 placings, and has a work of separation of 0.34 J/m² for this one", "PbO ends, before relaxing and in one cell of its face, in Pb₂, O₂ at 0.6 Å, O₂ at 2.2 Å, Pb₂ at 2.7 Å", "LiBr ends, before relaxing and in one cell of its face, in LiBr, LiBr at 1.9 Å"], "other_endings": [], "bonding": "shortest distance across 3.56 Å (Br–Pb, the film's atom first); contacts within 1.17 times their covalent radii and 0.7 Å of both atoms' shortest: none", "structure": {"cell_A": [[0.0, 5.502, 0.0], [-18.896, 0.0, 0.0], [0.0, 0.0, 56.0]], "symbols": "Pb Pb O O O O Pb Pb Pb Pb O O O O Pb Pb Pb Pb O O O O Pb Pb Pb Pb O O O O Pb Pb Pb Pb O O O O Pb Pb Pb Pb O O O O Pb Pb Pb Pb O O O O Pb Pb Pb Pb O O O O Pb Pb Pb Pb O O O O Pb Pb Pb Pb O O O O Pb Pb Pb Pb O O O O Pb Pb Pb Pb O O O O Pb Pb Pb Pb O O O O Pb Pb Pb Pb O O O O Pb Pb Pb Pb O O O O Pb Pb Pb Pb O O O O Pb Pb Li Br Li Br Li Br Li Br Li Br Li Br Li Br Li Br Li Br Li Br Li Br Li Br Li Br Li Br Li Br Li Br Li Br Li Br Li Br Li Br Li Br Li Br Li Br Li Br Li Br Li Br Li Br Li Br Li Br Li Br Li Br Li Br Li Br Li Br Li Br Li Br Li Br Li Br Li Br Li Br Li Br Li Br Li Br Li Br Li Br Li Br Li Br Li Br Li Br Li Br", "substrate_atoms": 128, "positions_from_the_learned_potential_A": [[-10.62, 2.79, 7.46], [-12.98, 5.42, 7.46], [-10.62, 4.98, 8.02], [-12.98, 3.23, 8.03], [-12.98, 0.49, 9.62], [-10.62, 2.22, 9.62], [-12.98, 2.67, 10.18], [-10.61, 0.04, 10.18], [-10.63, 2.81, 13.39], [-12.99, 5.44, 13.39], [-10.63, 5.0, 13.96], [-12.99, 3.25, 13.96], [-12.99, 0.5, 15.55], [-10.63, 2.25, 15.55], [-12.99, 2.69, 16.12], [-10.63, 0.06, 16.12], [-10.63, 2.81, 19.31], [-12.99, 5.44, 19.31], [-10.63, 5.0, 19.88], [-12.99, 3.25, 19.88], [-12.99, 0.5, 21.47], [-10.63, 2.25, 21.47], [-12.99, 2.69, 22.04], [-10.63, 0.06, 22.04], [-10.65, 2.81, 25.25], [-13.02, 5.46, 25.26], [-10.63, 4.99, 25.8], [-12.99, 3.28, 25.8], [-13.0, 0.54, 27.41], [-10.63, 2.23, 27.4], [-13.0, 2.72, 27.98], [-10.67, 0.04, 27.97], [-5.89, 2.79, 7.46], [-8.25, 5.42, 7.46], [-5.89, 4.98, 8.02], [-8.25, 3.23, 8.03], [-8.26, 0.49, 9.62], [-5.89, 2.22, 9.62], [-8.25, 2.67, 10.18], [-5.89, 0.04, 10.18], [-5.9, 2.81, 13.39], [-8.27, 5.44, 13.39], [-5.9, 5.0, 13.96], [-8.27, 3.25, 13.96], [-8.27, 0.5, 15.55], [-5.9, 2.25, 15.55], [-8.27, 2.69, 16.12], [-5.9, 0.06, 16.12], [-5.9, 2.81, 19.31], [-8.27, 5.44, 19.31], [-5.9, 5.0, 19.88], [-8.27, 3.25, 19.88], [-8.27, 0.5, 21.47], [-5.9, 2.25, 21.47], [-8.27, 2.69, 22.04], [-5.9, 0.06, 22.04], [-5.94, 2.81, 25.25], [-8.29, 5.45, 25.28], [-5.9, 4.99, 25.8], [-8.26, 3.26, 25.82], [-8.26, 0.5, 27.43], [-5.91, 2.23, 27.4], [-8.29, 2.68, 28.01], [-5.91, 0.05, 27.97], [-1.17, 2.79, 7.46], [-3.53, 5.42, 7.46], [-1.17, 4.98, 8.02], [-3.53, 3.23, 8.03], [-3.53, 0.49, 9.62], [-1.17, 2.22, 9.62], [-3.53, 2.67, 10.18], [-1.17, 0.04, 10.18], [-1.18, 2.81, 13.39], [-3.54, 5.44, 13.39], [-1.18, 5.0, 13.96], [-3.54, 3.25, 13.96], [-3.54, 0.5, 15.55], [-1.18, 2.25, 15.55], [-3.54, 2.69, 16.12], [-1.18, 0.06, 16.12], [-1.18, 2.81, 19.31], [-3.54, 5.44, 19.31], [-1.18, 5.0, 19.88], [-3.54, 3.25, 19.88], [-3.54, 0.5, 21.47], [-1.18, 2.25, 21.47], [-3.54, 2.69, 22.04], [-1.18, 0.06, 22.04], [-1.21, 2.83, 25.26], [-3.56, 5.47, 25.26], [-1.18, 5.02, 25.8], [-3.54, 3.28, 25.8], [-3.54, 0.54, 27.41], [-1.18, 2.28, 27.42], [-3.58, 2.72, 27.98], [-1.19, 0.09, 27.99], [-15.34, 2.79, 7.46], [-17.7, 5.42, 7.46], [-15.34, 4.98, 8.02], [-17.7, 3.23, 8.03], [-17.7, 0.49, 9.62], [-15.34, 2.22, 9.62], [-17.7, 2.67, 10.18], [-15.34, 0.04, 10.18], [-15.35, 2.81, 13.39], [-17.71, 5.44, 13.39], [-15.35, 5.0, 13.96], [-17.71, 3.25, 13.96], [-17.71, 0.5, 15.55], [-15.35, 2.25, 15.55], [-17.71, 2.69, 16.12], [-15.35, 0.06, 16.12], [-15.35, 2.81, 19.31], [-17.71, 5.44, 19.31], [-15.35, 5.0, 19.88], [-17.71, 3.25, 19.88], [-17.71, 0.5, 21.47], [-15.35, 2.25, 21.47], [-17.71, 2.69, 22.04], [-15.35, 0.06, 22.04], [-15.37, 2.83, 25.26], [-17.74, 5.48, 25.24], [-15.35, 5.02, 25.8], [-17.71, 3.3, 25.79], [-17.72, 0.57, 27.38], [-15.35, 2.28, 27.42], [-17.74, 2.75, 27.96], [-15.39, 0.09, 27.99], [-0.73, 1.36, 48.18], [-0.73, 4.1, 48.54], [-17.73, 4.11, 46.75], [-17.74, 1.36, 46.54], [-0.73, 1.36, 44.57], [-0.74, 4.1, 44.66], [-17.74, 4.11, 42.74], [-17.74, 1.36, 42.74], [-0.74, 1.36, 40.81], [-0.74, 4.11, 40.81], [-17.74, 4.11, 38.88], [-17.74, 1.36, 38.88], [-0.74, 1.36, 36.95], [-0.74, 4.11, 36.95], [-17.74, 4.09, 35.16], [-17.74, 1.32, 35.0], [-0.74, 1.29, 33.03], [-0.74, 4.04, 33.12], [-17.74, 4.0, 31.49], [-17.74, 1.2, 31.16], [-4.51, 1.36, 48.18], [-4.51, 4.1, 48.54], [-2.62, 4.11, 46.75], [-2.62, 1.36, 46.54], [-4.51, 1.36, 44.57], [-4.52, 4.1, 44.66], [-2.63, 4.11, 42.74], [-2.63, 1.36, 42.74], [-4.52, 1.36, 40.81], [-4.52, 4.11, 40.81], [-2.63, 4.11, 38.88], [-2.63, 1.36, 38.88], [-4.52, 1.36, 36.95], [-4.52, 4.11, 36.95], [-2.62, 4.11, 35.17], [-2.62, 1.35, 35.01], [-4.52, 1.39, 33.05], [-4.52, 4.13, 33.13], [-2.63, 4.09, 31.5], [-2.63, 1.31, 31.19], [-8.29, 1.36, 48.18], [-8.29, 4.1, 48.54], [-6.39, 4.11, 46.75], [-6.4, 1.36, 46.54], [-8.29, 1.36, 44.57], [-8.3, 4.1, 44.66], [-6.4, 4.11, 42.74], [-6.4, 1.36, 42.74], [-8.29, 1.36, 40.81], [-8.29, 4.11, 40.81], [-6.4, 4.11, 38.88], [-6.4, 1.36, 38.88], [-8.29, 1.36, 36.95], [-8.29, 4.11, 36.95], [-6.4, 4.13, 35.17], [-6.41, 1.38, 35.01], [-8.29, 1.45, 33.04], [-8.3, 4.19, 33.12], [-6.4, 4.23, 31.5], [-6.41, 1.48, 31.19], [-12.07, 1.36, 48.18], [-12.07, 4.1, 48.54], [-10.17, 4.11, 46.75], [-10.18, 1.36, 46.54], [-12.07, 1.36, 44.57], [-12.07, 4.1, 44.66], [-10.18, 4.11, 42.74], [-10.18, 1.36, 42.74], [-12.07, 1.36, 40.81], [-12.07, 4.11, 40.81], [-10.18, 4.11, 38.88], [-10.18, 1.36, 38.88], [-12.07, 1.36, 36.95], [-12.07, 4.11, 36.95], [-10.18, 4.13, 35.16], [-10.18, 1.38, 35.01], [-12.07, 1.38, 33.05], [-12.07, 4.13, 33.13], [-10.18, 4.2, 31.5], [-10.18, 1.48, 31.18], [-15.85, 1.36, 48.18], [-15.84, 4.1, 48.54], [-13.95, 4.11, 46.75], [-13.96, 1.36, 46.54], [-15.85, 1.36, 44.57], [-15.85, 4.1, 44.66], [-13.96, 4.11, 42.74], [-13.96, 1.36, 42.74], [-15.85, 1.36, 40.81], [-15.85, 4.11, 40.81], [-13.96, 4.11, 38.88], [-13.96, 1.36, 38.88], [-15.85, 1.36, 36.95], [-15.85, 4.11, 36.95], [-13.96, 4.11, 35.17], [-13.96, 1.35, 35.01], [-15.85, 1.29, 33.04], [-15.85, 4.04, 33.12], [-13.96, 4.08, 31.5], [-13.95, 1.31, 31.19]], "relaxed_positions_A": [[-10.62, 2.79, 7.46], [-12.98, 5.42, 7.46], [-10.62, 4.98, 8.02], [-12.98, 3.23, 8.03], [-12.98, 0.49, 9.62], [-10.62, 2.22, 9.62], [-12.98, 2.67, 10.18], [-10.61, 0.04, 10.18], [-10.63, 2.81, 13.39], [-12.99, 5.44, 13.39], [-10.63, 5.0, 13.96], [-12.99, 3.25, 13.96], [-12.99, 0.5, 15.55], [-10.63, 2.25, 15.55], [-12.99, 2.69, 16.12], [-10.63, 0.06, 16.12], [-10.63, 2.81, 19.31], [-12.99, 5.44, 19.31], [-10.63, 5.0, 19.88], [-12.99, 3.25, 19.88], [-12.99, 0.5, 21.47], [-10.63, 2.25, 21.47], [-12.99, 2.69, 22.04], [-10.63, 0.06, 22.04], [-10.63, 2.81, 25.26], [-13.01, 5.46, 25.26], [-10.63, 5.0, 25.82], [-12.99, 3.27, 25.83], [-13.0, 0.53, 27.42], [-10.63, 2.22, 27.41], [-12.98, 2.71, 27.99], [-10.65, 0.05, 27.97], [-5.89, 2.79, 7.46], [-8.25, 5.42, 7.46], [-5.89, 4.98, 8.02], [-8.25, 3.23, 8.03], [-8.26, 0.49, 9.62], [-5.89, 2.22, 9.62], [-8.25, 2.67, 10.18], [-5.89, 0.04, 10.18], [-5.9, 2.81, 13.39], [-8.27, 5.44, 13.39], [-5.9, 5.0, 13.96], [-8.27, 3.25, 13.96], [-8.27, 0.5, 15.55], [-5.9, 2.25, 15.55], [-8.27, 2.69, 16.12], [-5.9, 0.06, 16.12], [-5.9, 2.81, 19.31], [-8.27, 5.44, 19.31], [-5.9, 5.0, 19.88], [-8.27, 3.25, 19.88], [-8.27, 0.5, 21.47], [-5.9, 2.25, 21.47], [-8.27, 2.69, 22.04], [-5.9, 0.06, 22.04], [-5.92, 2.81, 25.26], [-8.28, 5.44, 25.27], [-5.91, 5.0, 25.82], [-8.27, 3.26, 25.84], [-8.27, 0.5, 27.43], [-5.91, 2.23, 27.41], [-8.28, 2.68, 28.0], [-5.9, 0.05, 27.97], [-1.17, 2.79, 7.46], [-3.53, 5.42, 7.46], [-1.17, 4.98, 8.02], [-3.53, 3.23, 8.03], [-3.53, 0.49, 9.62], [-1.17, 2.22, 9.62], [-3.53, 2.67, 10.18], [-1.17, 0.04, 10.18], [-1.18, 2.81, 13.39], [-3.54, 5.44, 13.39], [-1.18, 5.0, 13.96], [-3.54, 3.25, 13.96], [-3.54, 0.5, 15.55], [-1.18, 2.25, 15.55], [-3.54, 2.69, 16.12], [-1.18, 0.06, 16.12], [-1.18, 2.81, 19.31], [-3.54, 5.44, 19.31], [-1.18, 5.0, 19.88], [-3.54, 3.25, 19.88], [-3.54, 0.5, 21.47], [-1.18, 2.25, 21.47], [-3.54, 2.69, 22.04], [-1.18, 0.06, 22.04], [-1.2, 2.83, 25.27], [-3.54, 5.46, 25.26], [-1.18, 5.02, 25.83], [-3.55, 3.27, 25.83], [-3.54, 0.53, 27.42], [-1.19, 2.27, 27.43], [-3.57, 2.71, 27.98], [-1.18, 0.09, 27.99], [-15.34, 2.79, 7.46], [-17.7, 5.42, 7.46], [-15.34, 4.98, 8.02], [-17.7, 3.23, 8.03], [-17.7, 0.49, 9.62], [-15.34, 2.22, 9.62], [-17.7, 2.67, 10.18], [-15.34, 0.04, 10.18], [-15.35, 2.81, 13.39], [-17.71, 5.44, 13.39], [-15.35, 5.0, 13.96], [-17.71, 3.25, 13.96], [-17.71, 0.5, 15.55], [-15.35, 2.25, 15.55], [-17.71, 2.69, 16.12], [-15.35, 0.06, 16.12], [-15.35, 2.81, 19.31], [-17.71, 5.44, 19.31], [-15.35, 5.0, 19.88], [-17.71, 3.25, 19.88], [-17.71, 0.5, 21.47], [-15.35, 2.25, 21.47], [-17.71, 2.69, 22.04], [-15.35, 0.06, 22.04], [-15.36, 2.83, 25.27], [-17.72, 5.47, 25.25], [-15.36, 5.02, 25.83], [-17.72, 3.29, 25.81], [-17.72, 0.56, 27.4], [-15.35, 2.27, 27.43], [-17.73, 2.74, 27.97], [-15.38, 0.09, 27.99], [-0.73, 1.36, 48.19], [-0.73, 4.11, 48.54], [-17.73, 4.12, 46.76], [-17.74, 1.36, 46.54], [-0.73, 1.36, 44.58], [-0.74, 4.11, 44.66], [-17.74, 4.11, 42.75], [-17.74, 1.36, 42.75], [-0.74, 1.36, 40.82], [-0.74, 4.11, 40.82], [-17.74, 4.11, 38.89], [-17.74, 1.36, 38.89], [-0.74, 1.36, 36.96], [-0.74, 4.11, 36.96], [-17.74, 4.08, 35.1], [-17.74, 1.33, 35.03], [-0.73, 1.29, 32.98], [-0.73, 4.04, 33.1], [-17.74, 4.01, 31.4], [-17.74, 1.2, 31.18], [-4.51, 1.36, 48.19], [-4.51, 4.11, 48.54], [-2.61, 4.12, 46.76], [-2.62, 1.36, 46.54], [-4.51, 1.36, 44.58], [-4.52, 4.11, 44.66], [-2.63, 4.11, 42.75], [-2.63, 1.36, 42.75], [-4.51, 1.36, 40.82], [-4.51, 4.11, 40.82], [-2.63, 4.11, 38.89], [-2.63, 1.36, 38.89], [-4.51, 1.36, 36.96], [-4.51, 4.11, 36.96], [-2.62, 4.1, 35.1], [-2.62, 1.35, 35.04], [-4.52, 1.39, 32.99], [-4.52, 4.14, 33.11], [-2.63, 4.08, 31.41], [-2.63, 1.31, 31.2], [-8.29, 1.36, 48.19], [-8.29, 4.11, 48.54], [-6.39, 4.12, 46.76], [-6.4, 1.36, 46.54], [-8.29, 1.36, 44.58], [-8.29, 4.11, 44.66], [-6.4, 4.11, 42.75], [-6.4, 1.36, 42.75], [-8.29, 1.36, 40.82], [-8.29, 4.11, 40.82], [-6.4, 4.11, 38.89], [-6.4, 1.36, 38.89], [-8.29, 1.36, 36.96], [-8.29, 4.11, 36.96], [-6.4, 4.13, 35.1], [-6.4, 1.38, 35.04], [-8.29, 1.45, 32.99], [-8.29, 4.2, 33.1], [-6.4, 4.21, 31.41], [-6.41, 1.49, 31.19], [-12.07, 1.36, 48.19], [-12.06, 4.11, 48.54], [-10.17, 4.12, 46.76], [-10.18, 1.36, 46.54], [-12.07, 1.36, 44.58], [-12.07, 4.11, 44.66], [-10.18, 4.11, 42.75], [-10.18, 1.36, 42.75], [-12.07, 1.36, 40.82], [-12.07, 4.11, 40.82], [-10.18, 4.11, 38.89], [-10.18, 1.36, 38.89], [-12.07, 1.36, 36.96], [-12.07, 4.11, 36.96], [-10.18, 4.13, 35.1], [-10.18, 1.39, 35.04], [-12.07, 1.39, 32.99], [-12.07, 4.14, 33.11], [-10.19, 4.2, 31.41], [-10.18, 1.49, 31.19], [-15.85, 1.36, 48.19], [-15.84, 4.11, 48.54], [-13.95, 4.12, 46.76], [-13.96, 1.36, 46.54], [-15.85, 1.36, 44.58], [-15.85, 4.11, 44.66], [-13.96, 4.11, 42.75], [-13.96, 1.36, 42.75], [-15.85, 1.36, 40.82], [-15.85, 4.11, 40.82], [-13.96, 4.11, 38.89], [-13.96, 1.36, 38.89], [-15.85, 1.36, 36.96], [-15.85, 4.11, 36.96], [-13.96, 4.1, 35.1], [-13.96, 1.35, 35.04], [-15.86, 1.29, 32.98], [-15.85, 4.04, 33.1], [-13.96, 4.08, 31.41], [-13.96, 1.31, 31.2]], "largest_force_eV_per_A": 0.045}, "run_times": ["structure search with the learned potential PET-MAD and D3 (228 atoms): 326 s on 16 vCPUs (AMD EPYC).", "r²SCAN+rVV10 potentials and edges of a bulk crystal in our DFT code, 2 runs (2 to 8 atoms): 3 to 5 s each on 16 vCPUs (AMD EPYC).", "HSE06 band edges of a bulk crystal in our DFT code, 2 runs (2 to 8 atoms): 5 s each on 16 vCPUs (AMD EPYC).", "r²SCAN+rVV10 relaxation of a slab in our DFT code, 3 runs (100 to 228 atoms): 118 to 956 s each on 16 vCPUs (Intel Xeon).", "r²SCAN+rVV10 single point of a slab in our DFT code, 3 runs (100 to 228 atoms): 61 to 439 s each on 16 vCPUs (Intel Xeon)."]}